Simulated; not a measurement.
{"formula": "K2B2S5", "space_group": "Pnma", "property": "Bader charges", "method": {"name": "r²SCAN+rVV10, with Bader's analysis of the density", "program": "our DFT code", "known_error": "In our tests on over 100 crystals, our DFT code's and VASP's mean charges of an element differed by 0.01 e in the median, and by about 0.3 e at most, in perchlorates, where our DFT code's match a calculation with all the electrons."}, "notes": ["Sites are numbered by element in the order of the structure's list, and are given only where an element's atoms differ by 0.05 e or more.", "A Bader charge is not an oxidation state: in a salt it's usually smaller, and in an alloy it also counts how the atoms share the space.", "Our own script averages the atoms' charges, and gives any maximum of the density on a bond between two like atoms of a non-metal or metalloid to those atoms.", "The remaining notes are on the crystal's structure and ground state.", "The gap in r²SCAN+rVV10 is typically 20 to 30% too narrow, by our tests."], "structure": {"cell": {"a": 12.921, "b": 8.085, "c": 8.423}, "sites": [["K", "8d", 0.1701, 0.0073, 0.0559], ["B", "4c", 0.0001, 0.25, 0.3092], ["B", "4c", 0.1035, 0.25, 0.6131], ["S", "4c", 0.1301, 0.25, 0.3983], ["S", "4c", 0.2011, 0.25, 0.759], ["S", "4c", 0.3927, 0.25, 0.0506], ["S", "4c", 0.4675, 0.25, 0.8301], ["S", "4c", 0.4777, 0.25, 0.3965]], "relaxed_in": "r²SCAN+rVV10", "starting_structure": "a guess, made by putting other elements into another crystal's structure, and relaxing or resizing it with learned potentials"}, "values": {"mean_charges_e": {"K": 0.84, "B": 1.77, "S": -1.04}, "charges_of_unlike_sites_e": {"S1": -1.28, "S2": -1.31, "S3": -0.68, "S4": -0.64, "S5": -1.31}, "mean_basin_volumes_Å3": {"K": 21.7, "B": 4.5, "S": 33.5}}, "ground_state": {"method": "r²SCAN+rVV10", "program": "our DFT code", "energy_above_hull_meV_per_atom": 9, "magnetic_order": "none"}, "notes_on_the_results": {"notes": ["The remaining notes are on the crystal's structure and ground state.", "An estimate puts this formula's other structure higher. It rests on a stored DFT result in our DFT code's r²SCAN, shifted by a fit to the scale of our DFT code's r²SCAN+rVV10. Only the shift depends on a structure that a learned potential relaxed."]}, "run_times": {"this_property": ["Our DFT code, r²SCAN+rVV10 single point with Bader charges (36 atoms, 48 k-points): 38 s on 16 vCPUs (Intel Xeon)."]}}